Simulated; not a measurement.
{"material": "a (111) superlattice of perovskite CaTiO₃ and CaHfO₃, with 1 and 1 planes of cations in turn, stress-free", "wanted": "its energy against competing phases", "series": ["a (111) superlattice of perovskite CaTiO₃ and another oxide, with 1 and 1 planes of cations in turn, stress-free: that oxide changes", "a (hkl) superlattice of perovskite CaTiO₃ and CaHfO₃, with 1 and 1 planes of cations in turn, stress-free: the layers' plane changes", "a (111) superlattice of perovskite CaTiO₃ and CaHfO₃, stress-free: the number of planes of each changes"], "method": "Plane-wave PAW DFT in VASP 6.6.1 (a patched build, r10), at 0 K and without spin, in a neutral periodic cell, Ca₈Ti₄Hf₄O₂₄. It has a cutoff of 600 eV, mostly the GW potentials, a correction for Pulay stress, and 8 k-points, moved a quarter of a step off Γ. The learned potential PET-MAD searched for distortions from 34 shaken starts, and PBEsol relaxed its lowest minimum. Each functional relaxed the atoms and the lattice itself, and went on downhill wherever a vibration at Γ was unstable, alone or with a strain, whose stiffness was taken from the learned potential. So only distortions with this cell's period were tried. Each other phase has its own search and relaxations, in a cell and on a k-mesh of its own. HSE06's energies are for the r²SCAN+rVV10 structures, as PBEsol's on a fine k-mesh plus the hybrid's change from it on a coarse one.", "definitions": "A formula unit is that of the undoped host, CaTiO₃, with its share of any added or missing atoms. Energies have no zero-point or thermal part, and no surfaces. A cell's framework is the bonds of the cations on Ti's sites, up to 1.3 times each one's mean length. The cell counts as its phase while it keeps most of the ideal framework's bonds, gains few others, and keeps roughly its shape, so it may be tilted, distorted, or rebuilt around a dopant. Coordinations are Hoppe's effective ones. Other compounds of these elements, which weren't tried, may lie lower.", "known_errors": ["These energies have no check against measurements for such oxides.", "No superlattice has a check against measurements.", "In four cases, finer k-meshes moved these energies by up to 1.5 meV per formula unit (6% of that difference), and HSE06's by up to 4 meV (1% of that one).", "The learned potential slightly favours polar forms. Of the first 135 cells that were searched again from another seed, two ended lower, by 1 and 4 meV per formula unit. "], "a_formula_unit_could_split_into": {"perovskite CaTiO₃": 0.5, "perovskite CaHfO₃": 0.5}, "its energy over the compounds into which it could split, in meV per formula unit": {"r²SCAN+rVV10": 59.9, "PBEsol": 60.5, "LDA": 62.8, "HSE06": 58.4, "methods_agree_on_the_sign": "yes"}, "each_phase_in_r²SCAN+rVV10": {"perovskite": {"space_group": "P2_1/c", "a_b_c_A": [3.899, 3.899, 3.887], "volume_per_formula_unit_A3": 59.08, "mean_bond_A_and_coordination": {"Ca": [2.452, 7.0], "Hf": [2.069, 6.0], "Ti": [1.964, 6.0]}, "framework's_bonds": {"ideal": 48, "lost": 0, "new": 0}, "largest_shift_from_an_ideal_site_A": 0.53, "HSE06_gap_eV": 4.68}, "perovskite CaTiO₃": {"space_group": "Pnma", "a_b_c_A": [3.813, 3.813, 3.802], "volume_per_formula_unit_A3": 55.25, "mean_bond_A_and_coordination": {"Ca": [2.462, 7.7], "Ti": [1.953, 6.0]}, "framework's_bonds": {"ideal": 24, "lost": 0, "new": 0}, "largest_shift_from_an_ideal_site_A": 0.44, "HSE06_gap_eV": 3.97}, "perovskite CaHfO₃": {"space_group": "Pnma", "a_b_c_A": [3.98, 3.98, 3.971], "volume_per_formula_unit_A3": 62.87, "mean_bond_A_and_coordination": {"Ca": [2.443, 6.4], "Hf": [2.079, 6.0]}, "framework's_bonds": {"ideal": 24, "lost": 0, "new": 0}, "largest_shift_from_an_ideal_site_A": 0.62, "HSE06_gap_eV": 6.17}}, "run_times": ["a search with the learned potential PET-MAD, 3 runs (20 to 40 atoms): 56 to 169 s each on 16 vCPUs (AMD EPYC, Intel Xeon).", "PBEsol relaxation in VASP, 2 runs (40 atoms): 209 to 471 s each on 32 vCPUs (AMD EPYC).", "PBEsol forces on displaced atoms in VASP, 3 runs (40 atoms): 963 to 1,138 s each on 32 vCPUs (Intel Xeon).", "r²SCAN+rVV10 relaxation in VASP (40 atoms): 640 s on 32 vCPUs (AMD EPYC).", "PBEsol permittivity and Born charges by perturbation theory in VASP, 2 runs (40 atoms): 1,149 to 1,555 s each on 32 vCPUs (AMD EPYC).", "r²SCAN+rVV10 forces on displaced atoms in VASP, 4 runs (40 atoms): 785 to 1,700 s each on 32 vCPUs (AMD EPYC, Intel Xeon).", "r²SCAN+rVV10 relaxation under constant forces in VASP (40 atoms): 1,057 s on 32 vCPUs (AMD EPYC).", "r²SCAN+rVV10 levels on a fine mesh in VASP (40 atoms): 756 s on 32 vCPUs (AMD EPYC).", "PBEsol relaxation under constant forces in VASP (40 atoms): 193 s on 32 vCPUs (Intel Xeon).", "PBEsol levels on a fine mesh in VASP, 2 runs (40 atoms): 660 to 876 s each on 32 vCPUs (Intel Xeon).", "LDA relaxation in VASP (40 atoms): 231 s on 32 vCPUs (Intel Xeon).", "LDA forces on displaced atoms in VASP, 2 runs (40 atoms): 226 to 1,098 s each on 32 vCPUs (AMD EPYC, Intel Xeon).", "LDA permittivity and Born charges by perturbation theory in VASP (40 atoms): 1,625 s on 32 vCPUs (Intel Xeon).", "LDA relaxation under constant forces in VASP (40 atoms): 280 s on 32 vCPUs (AMD EPYC).", "LDA levels on a fine mesh in VASP (40 atoms): 347 s on 32 vCPUs (Intel Xeon).", "HSE06 single point in VASP, 3 runs (20 to 40 atoms): 391 to 1,648 s each on 32 vCPUs (AMD EPYC).", "dielectric-dependent hybrid single point in VASP (40 atoms): 1,361 s on 32 vCPUs (AMD EPYC).", "PBEsol relaxation in VASP, 4 runs (20 atoms): 103 to 194 s each on 16 vCPUs (AMD EPYC, Intel Xeon).", "PBEsol forces on displaced atoms in VASP, 4 runs (20 atoms): 459 to 638 s each on 16 vCPUs (AMD EPYC, Intel Xeon).", "r²SCAN+rVV10 relaxation in VASP, 2 runs (20 atoms): 630 to 703 s each on 16 vCPUs (AMD EPYC).", "PBEsol permittivity and Born charges by perturbation theory in VASP, 2 runs (20 atoms): 519 to 872 s each on 16 vCPUs (AMD EPYC).", "r²SCAN+rVV10 forces on displaced atoms in VASP, 5 runs (20 atoms): 498 to 1,066 s each on 16 vCPUs (AMD EPYC, Intel Xeon).", "LDA relaxation in VASP, 2 runs (20 atoms): 141 to 231 s each on 16 vCPUs (AMD EPYC).", "LDA forces on displaced atoms in VASP, 4 runs (20 atoms): 151 to 623 s each on 16 vCPUs (AMD EPYC).", "PBEsol levels on a fine mesh in VASP, 2 runs (20 atoms): 107 to 204 s each on 16 vCPUs (AMD EPYC, Intel Xeon)."]}